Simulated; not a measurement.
{"material": "P4₂/mnm ZnF₂(100) on P4mm BaTiO₃(110)", "family": "junctions of semiconductors and insulators", "design": {"substrate": "BaTiO3", "film": "ZnF2", "fit": 1}, "method": "One abrupt interface between two stoichiometric slabs in vacuum, at 0 K, with the film strained to the substrate. Indices are on the axes of each space group's standard setting. Each crystal was relaxed beforehand in r²SCAN+rVV10 in VASP. The learned potential PET-MAD ranked its faces and endings, and with D3 chose the arrangement, and but for magnetic metals and some other magnets set the film's thinning and inner displacements and each slab's far face, which DFT holds as they are. r²SCAN+rVV10 in our DFT code (PAW, 480 eV, dipole correction) relaxed up to 6 Å on each side of the interface, and the same atoms of each slab alone, for up to three pairs of endings. The values are those of the pair with the highest work of separation less the cost of its two cuts, which is the potential's less what the bare slabs gain in DFT. Band edges are those of the unstrained bulk crystals in HSE06, plus any spin–orbit shift from r²SCAN in VASP, lined up by the atoms' potentials in each slab's middle, and followed to the interface along any field there.", "check_against_measurements": {"summary": "The valence offsets were compared with published measurements on 103 pairs, whatever face was measured, and the conduction offsets on 40, many of them derived from measured gaps. They were 0.91 and 0.93 eV off (root mean square). Half of the valence offsets were within 0.38 eV, but 19 missed by over 1 eV, and the worst by 3.9 eV. Sorted afterwards, those with a face that is said to be made neutral by a partly filled plane, or with a warning of a field, did no better than predicting no change, and those with a gap of over 6 eV were about 1.2 eV off. The work and the dipole are unchecked. About a fifth of the library was added after this comparison: most of its magnets, ordered alloys and semimetals, every crystal of over 24 atoms, and those with Pr, Nd or a noble gas.", "properties": {"valence offset": {"bar": "missed, with a mean error in a change of 0.92 eV, against a bar of 0.35 and 1.76 for predicting no change", "least_change_taken_as_resolved": "0.95 eV"}, "conduction offset": {"bar": "missed, with a mean error in a change of 0.70 eV, against a bar of 0.35 and 1.42 for predicting no change", "least_change_taken_as_resolved": "0.95 eV"}}}, "warnings": ["Nothing tests how far the two crystals would react in time, or whether this interface could be grown. Other faces, endings or oxygen contents can give very different values."], "caution": "Some of these results are doubtful; see the notes after them.", "substrate": {"formula": "BaTiO3", "space_group": "P4mm", "lattice_lengths_A": [3.976, 3.976, 4.038], "face": "(110)", "cells_in_the_ending": 1, "outer_planes_before_relaxing": "O, BaTiO at 1.4 Å, O₂ at 2.8 Å (the cut goes through a plane of O₂, and leaves it partly filled, with O)", "on_the_relaxed_bare_face": "each element's outermost atom lies at a depth of 0.0 Å for O, 1.0 Å for Ba and 1.2 Å for Ti", "hse06_gap_eV": 3.28, "r2scan_rvv10_gap_without_spin_orbit_coupling_eV": 2.21, "spin_orbit_coupling_included": true, "bare_ionisation_energy_eV": 6.91, "bare_electron_affinity_eV": 3.62}, "film": {"formula": "ZnF2", "space_group": "P4_2/mnm", "lattice_lengths_A": [4.683, 4.683, 3.132], "face": "(100)", "cells_in_the_ending": 1, "outer_planes_before_relaxing": "F, Zn at 0.9 Å, F at 1.8 Å, F at 2.3 Å", "on_the_relaxed_bare_face": "each element's outermost atom lies at a depth of 0.0 Å for F and 0.9 Å for Zn", "note": "The lattice lengths are the unstrained crystal's, and the bare levels the strained film's.", "hse06_gap_eV": 6.15, "r2scan_rvv10_gap_without_spin_orbit_coupling_eV": 4.2, "spin_orbit_coupling_included": true, "bare_ionisation_energy_eV": 10.09, "bare_electron_affinity_eV": 3.93}, "fit": "3 cells of ZnF₂(100) on 2 of BaTiO₃(110), with [01-1] along [1-10], in 45.4 Å² and 142 atoms; the film is strained by +4.8% and −1.5% in the plane and −2.1% along its normal", "values": {"valence_offset_eV": -2.11, "conduction_offset_eV": 0.76, "work_of_separation_J_per_m2": 1.78, "shortest_distance_across_A": 1.93, "interface_dipole_eV": 1.07, "alignment": "straddling (type I), with the lower conduction edge in BaTiO₃ and the higher valence edge in BaTiO₃"}, "standard_errors": {}, "definitions": {"valence_offset_eV": "The film's valence edge less the substrate's.", "conduction_offset_eV": "The film's conduction edge less the substrate's.", "work_of_separation_J_per_m2": "The energy to part the interface into two relaxed slabs, with the film still strained.", "shortest_distance_across_A": "The shortest distance between an atom of the substrate and one of the film.", "interface_dipole_eV": "How far joining raises the film's levels against the substrate's, from where a common vacuum level puts them."}, "search": ["the learned potential PET-MAD, with D3's dispersion, relaxed 32 placings, and has a work of separation of 1.84 J/m² for this one", "BaTiO₃ ends, before relaxing and in one cell of its face, in O, BaTiO at 1.4 Å, O₂ at 2.8 Å (the cut goes through a plane of O₂, and leaves it partly filled, with O)", "ZnF₂ ends, before relaxing and in one cell of its face, in F, Zn at 0.9 Å, F at 1.8 Å, F at 2.3 Å"], "other_endings": [], "bonding": "shortest distance across 1.93 Å (Zn–O, the film's atom first); contacts within 1.17 times their covalent radii and 0.7 Å of both atoms' shortest: Zn–O 6.6 per nm² at 1.93–2.02 Å, F–Ti 4.4 per nm² at 2.01–2.12 Å, F–Ba 6.6 per nm² at 2.52–2.78 Å", "structure": {"cell_A": [[0.0, 5.623, 0.0], [-8.076, 0.0, 0.0], [0.0, 0.0, 51.2]], "symbols": "O Ba Ti O O O Ba Ti O O O Ba Ti O O O Ba Ti O O O Ba Ti O O O Ba Ti O O O Ba Ti O O O Ba Ti O O O Ba Ti O O O Ba Ti O O O Ba Ti O O O Ba Ti O O O Ba Ti O O O Ba Ti O O F Zn F F Zn F F Zn F F Zn F F Zn F F Zn F F Zn F F Zn F F Zn F F Zn F F Zn F F Zn F F Zn F F Zn F F Zn F F Zn F F Zn F F Zn F F Zn F F Zn F F Zn F F Zn F F Zn F F Zn F", "substrate_atoms": 70, "positions_from_the_learned_potential_A": [[-2.06, 1.4, 6.65], [-4.04, 5.62, 7.67], [-1.98, 2.59, 7.91], [-0.07, 2.93, 7.83], [-2.08, 4.35, 9.15], [-2.05, 1.46, 9.32], [-4.02, 2.79, 10.67], [-1.93, 5.54, 10.62], [-0.09, 5.61, 10.62], [-2.06, 1.41, 12.05], [-2.06, 4.22, 12.05], [-4.03, 0.0, 13.45], [-1.95, 2.81, 13.45], [-0.08, 2.81, 13.45], [-2.06, 4.22, 14.86], [-2.06, 1.41, 14.86], [-4.03, 2.81, 16.27], [-1.95, 0.0, 16.27], [-0.08, 0.0, 16.27], [-2.06, 1.41, 17.67], [-2.06, 4.22, 17.67], [-4.03, 0.0, 19.08], [-1.95, 2.81, 19.08], [-0.08, 2.81, 19.08], [-2.06, 4.25, 20.46], [-2.07, 1.45, 20.44], [-3.99, 2.79, 21.88], [-1.93, 5.57, 21.92], [-0.07, 0.02, 21.9], [-2.07, 1.44, 23.27], [-2.09, 4.29, 23.25], [-4.01, 5.55, 24.68], [-1.93, 2.63, 24.78], [-0.11, 2.87, 24.65], [-1.96, 1.34, 26.0], [-6.1, 1.4, 6.65], [-0.0, 5.62, 7.67], [-6.02, 2.59, 7.91], [-4.11, 2.93, 7.83], [-6.12, 4.35, 9.15], [-6.09, 1.46, 9.32], [-8.06, 2.79, 10.67], [-5.97, 5.54, 10.62], [-4.13, 5.61, 10.62], [-6.1, 1.41, 12.05], [-6.1, 4.22, 12.05], [-8.06, 0.0, 13.45], [-5.99, 2.81, 13.45], [-4.12, 2.81, 13.45], [-6.1, 4.22, 14.86], [-6.1, 1.41, 14.86], [-8.06, 2.81, 16.27], [-5.99, 0.0, 16.27], [-4.12, 0.0, 16.27], [-6.1, 1.41, 17.67], [-6.1, 4.22, 17.67], [-8.06, 0.0, 19.08], [-5.99, 2.81, 19.08], [-4.12, 2.81, 19.08], [-6.11, 4.25, 20.47], [-6.11, 1.45, 20.49], [-0.01, 2.8, 21.9], [-5.99, 5.56, 21.87], [-4.16, 0.02, 21.87], [-6.11, 1.38, 23.39], [-6.09, 4.22, 23.26], [-8.06, 0.01, 24.81], [-5.96, 2.76, 24.64], [-4.13, 2.79, 24.7], [-6.28, 1.88, 26.3], [-6.54, 5.04, 44.55], [-7.56, 0.8, 43.63], [-5.54, 0.68, 42.74], [-0.21, 5.33, 42.16], [-7.48, 3.63, 41.28], [-6.66, 1.95, 40.39], [-6.66, 4.77, 39.88], [-7.48, 0.82, 38.99], [-5.61, 0.62, 38.09], [-0.22, 5.3, 37.6], [-7.48, 3.63, 36.7], [-6.65, 1.96, 35.79], [-6.65, 4.77, 35.31], [-7.48, 0.82, 34.4], [-5.61, 0.62, 33.5], [-0.22, 5.3, 33.01], [-7.48, 3.63, 32.11], [-6.69, 1.94, 31.21], [-6.74, 4.7, 30.63], [-7.52, 0.74, 29.84], [-5.72, 0.61, 29.03], [-0.16, 5.04, 27.86], [-7.25, 3.31, 27.39], [-6.18, 4.39, 25.93], [-1.16, 1.29, 44.55], [-2.17, 2.67, 43.63], [-0.15, 2.56, 42.74], [-2.9, 1.58, 42.16], [-2.09, 5.5, 41.28], [-1.27, 3.83, 40.39], [-1.27, 1.02, 39.88], [-2.09, 2.69, 38.99], [-0.23, 2.49, 38.09], [-2.92, 1.55, 37.6], [-2.09, 5.5, 36.7], [-1.27, 3.83, 35.79], [-1.27, 1.02, 35.31], [-2.09, 2.69, 34.4], [-0.23, 2.49, 33.5], [-2.92, 1.55, 33.01], [-2.09, 5.5, 32.11], [-1.25, 3.81, 31.22], [-1.28, 0.95, 30.6], [-2.09, 2.74, 29.84], [-0.24, 2.28, 28.7], [-3.04, 1.74, 28.47], [-2.11, 0.09, 27.55], [-2.04, 4.18, 26.03], [-3.85, 3.17, 44.55], [-4.87, 4.55, 43.63], [-2.85, 4.43, 42.74], [-5.59, 3.46, 42.16], [-4.79, 1.76, 41.28], [-3.97, 0.08, 40.39], [-3.97, 2.89, 39.88], [-4.79, 4.57, 38.99], [-2.92, 4.37, 38.09], [-5.61, 3.43, 37.6], [-4.79, 1.75, 36.7], [-3.96, 0.08, 35.79], [-3.96, 2.89, 35.31], [-4.79, 4.57, 34.4], [-2.92, 4.37, 33.5], [-5.61, 3.43, 33.01], [-4.79, 1.75, 32.11], [-3.95, 0.11, 31.18], [-3.96, 2.95, 30.74], [-4.73, 4.59, 29.79], [-2.71, 4.49, 29.03], [-5.54, 3.36, 28.48], [-4.85, 1.66, 27.6], [-4.1, 5.52, 27.17]], "relaxed_positions_A": [[-2.06, 1.4, 6.65], [-4.04, 5.62, 7.67], [-1.98, 2.59, 7.91], [-0.07, 2.93, 7.83], [-2.08, 4.35, 9.15], [-2.05, 1.46, 9.32], [-4.02, 2.79, 10.67], [-1.93, 5.54, 10.62], [-0.09, 5.61, 10.62], [-2.06, 1.41, 12.05], [-2.06, 4.22, 12.05], [-4.03, 0.0, 13.45], [-1.95, 2.81, 13.45], [-0.08, 2.81, 13.45], [-2.06, 4.22, 14.86], [-2.06, 1.41, 14.86], [-4.03, 2.81, 16.27], [-1.95, 0.0, 16.27], [-0.08, 0.0, 16.27], [-2.06, 1.41, 17.67], [-2.06, 4.22, 17.67], [-4.03, 0.0, 19.08], [-1.95, 2.81, 19.08], [-0.08, 2.81, 19.08], [-2.06, 4.25, 20.48], [-2.07, 1.45, 20.46], [-3.99, 2.8, 21.88], [-1.93, 5.57, 21.92], [-0.07, 0.01, 21.91], [-2.07, 1.45, 23.28], [-2.09, 4.3, 23.27], [-4.02, 5.55, 24.68], [-1.93, 2.64, 24.77], [-0.11, 2.87, 24.66], [-1.97, 1.34, 26.01], [-6.1, 1.4, 6.65], [-0.0, 5.62, 7.67], [-6.02, 2.59, 7.91], [-4.11, 2.93, 7.83], [-6.12, 4.35, 9.15], [-6.09, 1.46, 9.32], [-8.06, 2.79, 10.67], [-5.97, 5.54, 10.62], [-4.13, 5.61, 10.62], [-6.1, 1.41, 12.05], [-6.1, 4.22, 12.05], [-8.06, 0.0, 13.45], [-5.99, 2.81, 13.45], [-4.12, 2.81, 13.45], [-6.1, 4.22, 14.86], [-6.1, 1.41, 14.86], [-8.06, 2.81, 16.27], [-5.99, 0.0, 16.27], [-4.12, 0.0, 16.27], [-6.1, 1.41, 17.67], [-6.1, 4.22, 17.67], [-8.06, 0.0, 19.08], [-5.99, 2.81, 19.08], [-4.12, 2.81, 19.08], [-6.11, 4.24, 20.49], [-6.11, 1.44, 20.51], [-0.01, 2.8, 21.9], [-5.99, 5.58, 21.86], [-4.15, 0.02, 21.88], [-6.11, 1.39, 23.39], [-6.09, 4.22, 23.28], [-8.07, 0.02, 24.79], [-5.97, 2.77, 24.63], [-4.14, 2.79, 24.72], [-6.29, 1.89, 26.31], [-6.55, 5.04, 44.51], [-7.56, 0.79, 43.58], [-5.54, 0.68, 42.7], [-0.22, 5.33, 42.11], [-7.48, 3.63, 41.23], [-6.66, 1.95, 40.34], [-6.66, 4.76, 39.84], [-7.48, 0.81, 38.94], [-5.62, 0.61, 38.04], [-0.23, 5.3, 37.55], [-7.48, 3.62, 36.65], [-6.66, 1.95, 35.75], [-6.66, 4.76, 35.26], [-7.48, 0.81, 34.36], [-5.62, 0.61, 33.46], [-0.23, 5.3, 32.97], [-7.48, 3.62, 32.07], [-6.71, 1.92, 31.19], [-6.74, 4.7, 30.62], [-7.53, 0.72, 29.78], [-5.7, 0.63, 29.05], [-0.16, 5.07, 27.93], [-7.25, 3.32, 27.37], [-6.21, 4.4, 25.96], [-1.17, 1.29, 44.51], [-2.18, 2.67, 43.58], [-0.16, 2.55, 42.7], [-2.91, 1.58, 42.11], [-2.1, 5.5, 41.23], [-1.28, 3.82, 40.34], [-1.28, 1.01, 39.84], [-2.1, 2.69, 38.94], [-0.23, 2.49, 38.04], [-2.92, 1.55, 37.55], [-2.1, 5.5, 36.65], [-1.27, 3.83, 35.75], [-1.27, 1.01, 35.26], [-2.1, 2.69, 34.36], [-0.23, 2.49, 33.46], [-2.92, 1.55, 32.97], [-2.1, 5.5, 32.07], [-1.26, 3.79, 31.21], [-1.28, 0.96, 30.59], [-2.08, 2.74, 29.8], [-0.25, 2.31, 28.69], [-3.05, 1.74, 28.47], [-2.12, 0.09, 27.53], [-2.02, 4.18, 26.06], [-3.86, 3.16, 44.51], [-4.87, 4.54, 43.58], [-2.85, 4.43, 42.7], [-5.6, 3.45, 42.11], [-4.79, 1.75, 41.23], [-3.97, 0.07, 40.34], [-3.97, 2.89, 39.84], [-4.79, 4.56, 38.94], [-2.92, 4.36, 38.04], [-5.62, 3.42, 37.55], [-4.79, 1.75, 36.65], [-3.97, 0.08, 35.75], [-3.97, 2.89, 35.26], [-4.79, 4.56, 34.36], [-2.92, 4.36, 33.46], [-5.62, 3.42, 32.97], [-4.79, 1.75, 32.07], [-3.97, 0.1, 31.18], [-3.95, 2.96, 30.74], [-4.7, 4.61, 29.73], [-2.69, 4.51, 29.05], [-5.55, 3.37, 28.49], [-4.86, 1.66, 27.58], [-4.12, 5.5, 27.19]], "largest_force_eV_per_A": 0.068}, "notes_on_the_results": {"warnings": ["BaTiO₃'s bare levels, and so the dipole, are those of its partly filled plane, and may be far from a real surface's. So may the line-up, where the crystals hardly bond.", "The joined cell has rearranged, moving an atom of F in ZnF₂ by 2.6 Å, and another search could end elsewhere.", "The crystals have begun to react or mix, and the values include that. These atoms have lost at least half of their shortest bonds to their own crystal, and are bonded to the other: 2 F of ZnF₂ (from Zn to Ti)."]}, "run_times": ["structure search with the learned potential PET-MAD and D3 (142 atoms): 473 s on 16 vCPUs (AMD EPYC).", "r²SCAN+rVV10 potentials and edges of a bulk crystal in our DFT code, 2 runs (5 to 6 atoms): 5 to 7 s each on 16 vCPUs (AMD EPYC, Intel Xeon).", "HSE06 band edges of a bulk crystal in our DFT code, 2 runs (5 to 6 atoms): 7 to 14 s each on 16 vCPUs (AMD EPYC, Intel Xeon).", "r²SCAN+rVV10 relaxation of a slab in our DFT code, 3 runs (70 to 142 atoms): 74 to 480 s each on 16 vCPUs (AMD EPYC).", "r²SCAN+rVV10 single point of a slab in our DFT code, 3 runs (70 to 142 atoms): 41 to 231 s each on 16 vCPUs (AMD EPYC, Intel Xeon)."]}